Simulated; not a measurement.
{"material": "I-42m Cu₂ZnGeS₄(110) on P-4m2 HgCdTe₂(112) [zincblende (110)]", "family": "junctions of semiconductors and insulators", "design": {"substrate": "HgCdTe2", "film": "Cu2ZnGeS4", "fit": 1}, "method": "One abrupt interface between two stoichiometric slabs in vacuum, at 0 K, with the film strained to the substrate. Indices are on the axes of each space group's standard setting. Each crystal was relaxed beforehand in r²SCAN+rVV10 in VASP. The learned potential PET-MAD ranked its faces and endings, and with D3 chose the arrangement, and but for magnetic metals and some other magnets set the film's thinning and inner displacements and each slab's far face, which DFT holds as they are. r²SCAN+rVV10 in our DFT code (PAW, 480 eV, dipole correction) relaxed up to 6 Å on each side of the interface, and the same atoms of each slab alone, for up to three pairs of endings. The values are those of the pair with the highest work of separation less the cost of its two cuts, which is the potential's less what the bare slabs gain in DFT. Band edges are those of the unstrained bulk crystals in HSE06, plus any spin–orbit shift from r²SCAN in VASP, lined up by the atoms' potentials in each slab's middle, and followed to the interface along any field there.", "check_against_measurements": {"summary": "The valence offsets were compared with published measurements on 103 pairs, whatever face was measured, and the conduction offsets on 40, many of them derived from measured gaps. They were 0.91 and 0.93 eV off (root mean square). Half of the valence offsets were within 0.38 eV, but 19 missed by over 1 eV, and the worst by 3.9 eV. Sorted afterwards, those with a face that is said to be made neutral by a partly filled plane, or with a warning of a field, did no better than predicting no change, and those with a gap of over 6 eV were about 1.2 eV off. The work and the dipole are unchecked. About a fifth of the library was added after this comparison: most of its magnets, ordered alloys and semimetals, every crystal of over 24 atoms, and those with Pr, Nd or a noble gas.", "properties": {"valence offset": {"bar": "missed, with a mean error in a change of 0.92 eV, against a bar of 0.35 and 1.76 for predicting no change", "least_change_taken_as_resolved": "0.95 eV"}, "conduction offset": {"bar": "missed, with a mean error in a change of 0.70 eV, against a bar of 0.35 and 1.42 for predicting no change", "least_change_taken_as_resolved": "0.95 eV"}}}, "known_limit": "Our DFT code often warns that a k-mesh, which is shifted off Γ, lacks the crystal's symmetry. For 107 bulk crystals with that warning, the HSE06 gaps were within 0.1 eV of VASP's. Its effect on the slabs is untested.", "warnings": ["Spin–orbit coupling may close or invert HgCdTe₂'s gap, which these edges don't allow for, so they may be out by a few tenths of an eV.", "HgCdTe₂ is a small ordered cell, which stands for a crystal whose mixed atoms are usually disordered. Its gap and band edges may differ from a random one's by a few tenths of an eV.", "Nothing tests how far the two crystals would react in time, or whether this interface could be grown. Other faces, endings or oxygen contents can give very different values."], "caution": "Some of these results are doubtful; see the notes after them.", "substrate": {"formula": "HgCdTe2", "space_group": "P-4m2", "lattice_lengths_A": [4.609, 4.609, 6.555], "face": "(112)", "cells_in_the_ending": 1, "outer_planes_before_relaxing": "HgCdTe₂, HgCdTe₂ at 2.3 Å", "on_the_relaxed_bare_face": "each element's outermost atom lies at a depth of 0.0 Å for Te, 0.8 Å for Hg and 0.9 Å for Cd", "hse06_gap_eV": 0.43, "r2scan_rvv10_gap_without_spin_orbit_coupling_eV": 0.29, "spin_orbit_coupling_included": true, "bare_ionisation_energy_eV": 5.16, "bare_electron_affinity_eV": 4.73}, "film": {"formula": "Cu2ZnGeS4", "space_group": "I-42m", "lattice_lengths_A": [5.262, 5.262, 10.58], "face": "(110)", "cells_in_the_ending": 1, "outer_planes_before_relaxing": "CuS, ZnGeS₂ at 1.9 Å (the cut goes through a plane of Cu₂S₂, and leaves it partly filled, with CuS)", "on_the_relaxed_bare_face": "each element's outermost atom lies at a depth of 0.0 Å for S, 0.8 Å for Cu, 1.9 Å for Ge and 2.5 Å for Zn", "note": "The lattice lengths are the unstrained crystal's, and the bare levels the strained film's.", "hse06_gap_eV": 1.66, "r2scan_rvv10_gap_without_spin_orbit_coupling_eV": 0.8, "spin_orbit_coupling_included": true, "bare_ionisation_energy_eV": 6.16, "bare_electron_affinity_eV": 4.5}, "fit": "3 cells of Cu₂ZnGeS₄(110) on 2 of HgCdTe₂(112), with [1-11] along [1-10], in 120.5 Å² and 224 atoms; the film is strained by +1.4% and +0.7% in the plane and −0.7% along its normal", "values": {"valence_offset_eV": -0.31, "conduction_offset_eV": 0.92, "work_of_separation_J_per_m2": 0.37, "shortest_distance_across_A": 2.52, "interface_dipole_eV": 0.69, "alignment": "straddling (type I), with the lower conduction edge in HgCdTe₂ and the higher valence edge in HgCdTe₂"}, "standard_errors": {"valence_offset_eV": 0.2, "conduction_offset_eV": 0.2, "interface_dipole_eV": 0.2}, "definitions": {"valence_offset_eV": "The film's valence edge less the substrate's.", "conduction_offset_eV": "The film's conduction edge less the substrate's.", "work_of_separation_J_per_m2": "The energy to part the interface into two relaxed slabs, with the film still strained.", "shortest_distance_across_A": "The shortest distance between an atom of the substrate and one of the film.", "interface_dipole_eV": "How far joining raises the film's levels against the substrate's, from where a common vacuum level puts them.", "standard_errors": "Rough allowances for tied endings, a field in a slab, charge in r²SCAN's bands or a semimetal's gap on the k-mesh. They aren't statistical, and leave out the method's own error."}, "search": ["the learned potential PET-MAD, with D3's dispersion, relaxed 32 placings, and has a work of separation of 0.39 J/m² for this one", "HgCdTe₂ ends, before relaxing and in one cell of its face, in HgCdTe₂, HgCdTe₂ at 2.3 Å", "Cu₂ZnGeS₄ ends, before relaxing and in one cell of its face, in CuS, ZnGeS₂ at 1.9 Å (the cut goes through a plane of Cu₂S₂, and leaves it partly filled, with CuS)", "HgCdTe₂'s indices are on its ordered cell's axes, and its (112) is the (110) face of its parent zincblende"], "other_endings": [], "bonding": "shortest distance across 2.52 Å (Cu–Te, the film's atom first); contacts within 1.17 times their covalent radii and 0.7 Å of both atoms' shortest: Cu–Te 2.5 per nm² at 2.52–2.55 Å, S–Cd 0.8 per nm² at 2.64 Å, Cu–Hg 0.8 per nm² at 2.67 Å, Cu–Cd 0.8 per nm² at 3.08 Å", "structure": {"cell_A": [[6.518, 0.0, 0.0], [0.0, 18.488, 0.0], [0.0, 0.0, 60.48]], "symbols": "Te Hg Cd Te Te Hg Cd Te Te Hg Cd Te Te Hg Cd Te Te Hg Cd Te Te Hg Cd Te Te Hg Cd Te Te Hg Cd Te Te Hg Cd Te Te Hg Cd Te Te Hg Cd Te Te Hg Cd Te Te Hg Cd Te Te Hg Cd Te Te Hg Cd Te Te Hg Cd Te Te Hg Cd Te Te Hg Cd Te Te Hg Cd Te Te Hg Cd Te Cu S Zn Ge S S S Cu Cu S Zn Ge S S S Cu Cu S Zn Ge S S S Cu Cu S Zn Ge S S S Cu Cu S Zn Ge S S S Cu Cu S Zn Ge S S S Cu Cu S Zn Ge S S S Cu Cu S Zn Ge S S S Cu Cu S Zn Ge S S S Cu Cu S Zn Ge S S S Cu Cu S Zn Ge S S S Cu Cu S Zn Ge S S S Cu Cu S Zn Ge S S S Cu Cu S Zn Ge S S S Cu Cu S Zn Ge S S S Cu Cu S Zn Ge S S S Cu Cu S Zn Ge S S S Cu Cu S Zn Ge S S S Cu", "substrate_atoms": 80, "positions_from_the_learned_potential_A": [[4.77, 6.88, 7.71], [6.07, 9.22, 8.53], [6.08, 4.57, 8.56], [4.72, 2.28, 7.76], [1.7, 4.58, 10.31], [3.41, 6.88, 10.15], [3.31, 2.25, 10.2], [1.68, 9.18, 10.31], [4.89, 2.23, 12.57], [0.0, 4.54, 12.58], [0.0, 9.17, 12.58], [4.89, 6.86, 12.58], [1.63, 9.17, 14.88], [3.26, 2.25, 14.89], [3.26, 6.87, 14.89], [1.63, 4.56, 14.89], [4.89, 6.88, 17.19], [0.0, 9.19, 17.2], [0.0, 4.57, 17.2], [4.89, 2.26, 17.2], [1.63, 4.58, 19.51], [3.26, 6.89, 19.51], [3.26, 2.27, 19.51], [1.63, 9.21, 19.52], [4.89, 2.28, 21.82], [0.0, 4.6, 21.82], [0.0, 9.22, 21.82], [4.89, 6.91, 21.83], [1.63, 9.23, 24.13], [3.26, 2.3, 24.13], [3.26, 6.92, 24.13], [1.63, 4.61, 24.14], [5.18, 7.0, 26.22], [6.34, 0.03, 26.32], [0.16, 4.61, 26.57], [4.88, 2.41, 26.44], [1.62, 4.62, 29.01], [3.18, 6.53, 27.94], [2.82, 2.21, 28.28], [1.35, 18.35, 28.64], [4.77, 16.13, 7.71], [6.07, 18.47, 8.53], [6.08, 13.81, 8.56], [4.72, 11.52, 7.76], [1.7, 13.82, 10.31], [3.41, 16.13, 10.15], [3.31, 11.49, 10.2], [1.68, 18.42, 10.31], [4.89, 11.47, 12.57], [0.0, 13.79, 12.58], [0.0, 18.41, 12.58], [4.89, 16.1, 12.58], [1.63, 18.42, 14.88], [3.26, 11.49, 14.89], [3.26, 16.11, 14.89], [1.63, 13.81, 14.89], [4.89, 16.12, 17.19], [0.0, 18.44, 17.2], [0.0, 13.81, 17.2], [4.89, 11.51, 17.2], [1.63, 13.82, 19.51], [3.26, 16.14, 19.51], [3.26, 11.52, 19.51], [1.63, 18.45, 19.52], [4.89, 11.52, 21.82], [0.0, 13.84, 21.82], [0.0, 18.46, 21.82], [4.89, 16.16, 21.83], [1.63, 18.47, 24.13], [3.26, 11.54, 24.13], [3.26, 16.16, 24.13], [1.63, 13.86, 24.14], [4.85, 16.07, 26.47], [0.15, 9.53, 26.52], [0.12, 13.83, 26.55], [4.85, 11.62, 26.49], [1.42, 13.48, 29.16], [2.8, 15.91, 28.36], [3.23, 11.26, 28.82], [1.7, 8.89, 28.71], [5.65, 17.86, 52.02], [5.21, 1.28, 52.77], [1.88, 17.57, 50.32], [4.27, 1.77, 50.89], [2.07, 1.24, 50.94], [6.44, 16.41, 50.7], [5.35, 1.12, 48.98], [1.03, 1.78, 48.99], [5.33, 17.34, 48.9], [3.22, 16.46, 48.83], [4.26, 1.87, 47.06], [2.09, 17.27, 47.06], [6.46, 16.56, 47.06], [2.04, 1.05, 47.06], [3.21, 16.5, 45.27], [5.35, 17.29, 45.21], [1.0, 1.88, 45.21], [5.38, 1.09, 45.16], [2.08, 17.28, 43.37], [4.27, 1.87, 43.37], [2.12, 1.15, 43.36], [6.39, 16.46, 43.36], [5.38, 1.09, 41.57], [1.0, 1.88, 41.52], [5.35, 17.29, 41.52], [3.21, 16.5, 41.46], [4.26, 1.87, 39.67], [2.09, 17.27, 39.67], [6.46, 16.56, 39.67], [2.04, 1.05, 39.67], [3.21, 16.5, 37.87], [5.35, 17.29, 37.82], [1.0, 1.88, 37.82], [5.38, 1.09, 37.77], [2.12, 17.3, 35.99], [4.29, 1.86, 35.95], [2.14, 1.17, 35.99], [6.43, 16.47, 35.97], [5.41, 1.1, 34.15], [1.05, 1.87, 34.13], [5.57, 17.26, 33.98], [3.38, 16.49, 34.24], [6.29, 14.5, 32.59], [2.4, 17.24, 32.37], [0.22, 16.67, 32.09], [2.29, 1.03, 32.38], [3.88, 16.68, 30.86], [3.18, 14.57, 30.64], [3.48, 5.53, 52.02], [3.04, 7.45, 52.77], [6.23, 5.24, 50.32], [2.09, 7.93, 50.89], [6.42, 7.4, 50.94], [4.27, 4.09, 50.7], [3.18, 7.28, 48.98], [5.38, 7.95, 48.99], [3.15, 5.01, 48.9], [1.04, 4.13, 48.83], [2.08, 8.04, 47.06], [6.44, 4.95, 47.06], [4.29, 4.23, 47.06], [6.39, 7.21, 47.06], [1.04, 4.17, 45.27], [3.18, 4.97, 45.21], [5.35, 8.05, 45.21], [3.21, 7.25, 45.16], [6.43, 4.96, 43.37], [2.09, 8.03, 43.37], [6.46, 7.32, 43.36], [4.22, 4.13, 43.36], [3.21, 7.25, 41.57], [5.35, 8.05, 41.52], [3.17, 4.97, 41.52], [1.04, 4.17, 41.46], [2.08, 8.04, 39.67], [6.44, 4.95, 39.67], [4.29, 4.23, 39.67], [6.39, 7.21, 39.67], [1.04, 4.17, 37.87], [3.18, 4.97, 37.82], [5.35, 8.05, 37.82], [3.21, 7.25, 37.77], [6.39, 4.96, 35.96], [2.07, 8.08, 36.02], [6.44, 7.34, 35.92], [4.17, 4.14, 35.97], [3.16, 7.31, 34.22], [5.42, 7.99, 33.94], [2.9, 5.04, 34.3], [0.84, 4.13, 34.0], [4.32, 2.18, 32.32], [6.04, 4.66, 32.17], [3.84, 4.51, 32.34], [6.33, 7.13, 32.03], [5.93, 2.83, 30.7], [1.02, 1.39, 30.62], [1.31, 11.7, 52.02], [0.87, 13.61, 52.77], [4.05, 11.41, 50.32], [6.44, 14.09, 50.89], [4.25, 13.56, 50.94], [2.1, 10.25, 50.7], [1.01, 13.44, 48.98], [3.21, 14.11, 48.99], [0.98, 11.17, 48.9], [5.39, 10.3, 48.83], [6.43, 14.2, 47.06], [4.27, 11.11, 47.06], [2.12, 10.4, 47.06], [4.22, 13.37, 47.06], [5.38, 10.33, 45.27], [1.0, 11.13, 45.21], [3.17, 14.21, 45.21], [1.04, 13.42, 45.16], [4.26, 11.12, 43.37], [6.44, 14.19, 43.37], [4.29, 13.48, 43.36], [2.04, 10.29, 43.36], [1.04, 13.42, 41.57], [3.18, 14.21, 41.52], [1.0, 11.13, 41.52], [5.38, 10.33, 41.46], [6.43, 14.2, 39.67], [4.27, 11.11, 39.67], [2.12, 10.4, 39.67], [4.22, 13.37, 39.67], [5.38, 10.33, 37.87], [1.0, 11.13, 37.82], [3.17, 14.21, 37.82], [1.04, 13.42, 37.77], [4.27, 11.1, 35.96], [6.46, 14.22, 35.99], [4.32, 13.46, 35.98], [2.04, 10.34, 35.96], [1.05, 13.42, 34.19], [3.2, 14.22, 34.13], [1.0, 11.12, 34.07], [5.37, 10.29, 34.06], [1.73, 8.26, 32.68], [4.25, 11.1, 32.27], [2.08, 10.49, 32.16], [4.25, 13.42, 32.25], [5.26, 10.61, 30.4], [6.34, 8.68, 30.42]], "relaxed_positions_A": [[4.77, 6.88, 7.71], [6.07, 9.22, 8.53], [6.08, 4.57, 8.56], [4.72, 2.28, 7.76], [1.7, 4.58, 10.31], [3.41, 6.88, 10.15], [3.31, 2.25, 10.2], [1.68, 9.18, 10.31], [4.89, 2.23, 12.57], [0.0, 4.54, 12.58], [0.0, 9.17, 12.58], [4.89, 6.86, 12.58], [1.63, 9.17, 14.88], [3.26, 2.25, 14.89], [3.26, 6.87, 14.89], [1.63, 4.56, 14.89], [4.89, 6.88, 17.19], [0.0, 9.19, 17.2], [0.0, 4.57, 17.2], [4.89, 2.26, 17.2], [1.63, 4.58, 19.51], [3.26, 6.89, 19.51], [3.26, 2.27, 19.51], [1.63, 9.21, 19.52], [4.89, 2.28, 21.82], [0.0, 4.6, 21.82], [0.0, 9.22, 21.82], [4.89, 6.91, 21.83], [1.63, 9.23, 24.13], [3.26, 2.3, 24.13], [3.26, 6.92, 24.13], [1.63, 4.61, 24.14], [5.18, 6.99, 26.21], [6.3, 0.0, 26.3], [0.18, 4.61, 26.59], [4.89, 2.4, 26.43], [1.66, 4.6, 28.99], [3.17, 6.57, 27.93], [2.85, 2.19, 28.3], [1.34, 18.36, 28.62], [4.77, 16.13, 7.71], [6.07, 18.47, 8.53], [6.08, 13.81, 8.56], [4.72, 11.52, 7.76], [1.7, 13.82, 10.31], [3.41, 16.13, 10.15], [3.31, 11.49, 10.2], [1.68, 18.42, 10.31], [4.89, 11.47, 12.57], [0.0, 13.79, 12.58], [0.0, 18.41, 12.58], [4.89, 16.1, 12.58], [1.63, 18.42, 14.88], [3.26, 11.49, 14.89], [3.26, 16.11, 14.89], [1.63, 13.81, 14.89], [4.89, 16.12, 17.19], [0.0, 18.44, 17.2], [0.0, 13.81, 17.2], [4.89, 11.51, 17.2], [1.63, 13.82, 19.51], [3.26, 16.14, 19.51], [3.26, 11.52, 19.51], [1.63, 18.45, 19.52], [4.89, 11.52, 21.82], [0.0, 13.84, 21.82], [0.0, 18.46, 21.82], [4.89, 16.16, 21.83], [1.63, 18.47, 24.13], [3.26, 11.54, 24.13], [3.26, 16.16, 24.13], [1.63, 13.86, 24.14], [4.85, 16.05, 26.47], [0.13, 9.53, 26.53], [0.16, 13.84, 26.58], [4.85, 11.63, 26.49], [1.43, 13.45, 29.17], [2.76, 15.94, 28.36], [3.24, 11.25, 28.83], [1.69, 8.89, 28.71], [5.65, 17.87, 52.03], [5.21, 1.3, 52.78], [1.88, 17.58, 50.33], [4.27, 1.78, 50.9], [2.07, 1.25, 50.94], [6.44, 16.43, 50.71], [5.35, 1.13, 48.99], [1.03, 1.8, 49.0], [5.33, 17.35, 48.9], [3.21, 16.47, 48.84], [4.26, 1.89, 47.07], [2.09, 17.29, 47.07], [6.46, 16.57, 47.07], [2.04, 1.06, 47.07], [3.21, 16.51, 45.27], [5.35, 17.31, 45.22], [1.0, 1.9, 45.22], [5.38, 1.1, 45.17], [2.08, 17.29, 43.37], [4.27, 1.88, 43.37], [2.12, 1.17, 43.37], [6.39, 16.47, 43.37], [5.38, 1.1, 41.58], [1.0, 1.9, 41.52], [5.35, 17.31, 41.52], [3.21, 16.51, 41.47], [4.26, 1.89, 39.68], [2.09, 17.29, 39.68], [6.46, 16.57, 39.67], [2.04, 1.06, 39.67], [3.21, 16.51, 37.88], [5.35, 17.31, 37.83], [1.0, 1.9, 37.83], [5.38, 1.1, 37.77], [2.11, 17.32, 35.99], [4.28, 1.87, 35.95], [2.13, 1.18, 35.99], [6.43, 16.48, 35.97], [5.4, 1.1, 34.15], [1.04, 1.88, 34.12], [5.56, 17.27, 33.99], [3.37, 16.5, 34.23], [6.29, 14.51, 32.59], [2.4, 17.24, 32.35], [0.22, 16.68, 32.1], [2.29, 1.03, 32.37], [3.88, 16.69, 30.83], [3.2, 14.58, 30.61], [3.48, 5.55, 52.03], [3.04, 7.46, 52.78], [6.23, 5.26, 50.33], [2.09, 7.94, 50.9], [6.42, 7.41, 50.94], [4.27, 4.1, 50.71], [3.18, 7.3, 48.99], [5.38, 7.96, 49.0], [3.15, 5.03, 48.9], [1.04, 4.15, 48.84], [2.08, 8.05, 47.07], [6.44, 4.96, 47.07], [4.29, 4.25, 47.07], [6.39, 7.22, 47.07], [1.04, 4.19, 45.27], [3.18, 4.98, 45.22], [5.35, 8.06, 45.22], [3.21, 7.27, 45.17], [6.43, 4.97, 43.37], [2.09, 8.04, 43.37], [6.46, 7.33, 43.37], [4.22, 4.14, 43.37], [3.21, 7.27, 41.58], [5.35, 8.06, 41.52], [3.17, 4.98, 41.52], [1.03, 4.18, 41.47], [2.08, 8.05, 39.68], [6.44, 4.96, 39.68], [4.29, 4.25, 39.67], [6.39, 7.22, 39.67], [1.04, 4.19, 37.88], [3.18, 4.98, 37.83], [5.35, 8.06, 37.83], [3.21, 7.27, 37.77], [6.39, 4.97, 35.96], [2.07, 8.09, 36.02], [6.44, 7.35, 35.93], [4.17, 4.15, 35.97], [3.14, 7.31, 34.21], [5.38, 8.0, 33.97], [2.91, 5.02, 34.29], [0.84, 4.15, 34.0], [4.32, 2.19, 32.32], [6.06, 4.66, 32.15], [3.86, 4.52, 32.34], [6.32, 7.14, 32.05], [5.91, 2.8, 30.68], [1.0, 1.36, 30.62], [1.31, 11.71, 52.03], [0.87, 13.62, 52.78], [4.05, 11.42, 50.33], [6.44, 14.11, 50.9], [4.25, 13.58, 50.94], [2.1, 10.26, 50.71], [1.01, 13.46, 48.99], [3.21, 14.12, 49.0], [0.98, 11.19, 48.9], [5.39, 10.31, 48.84], [6.43, 14.21, 47.07], [4.27, 11.12, 47.07], [2.12, 10.41, 47.07], [4.22, 13.39, 47.07], [5.38, 10.35, 45.27], [1.0, 11.14, 45.22], [3.17, 14.22, 45.22], [1.03, 13.43, 45.17], [4.26, 11.13, 43.37], [6.44, 14.21, 43.37], [4.29, 13.49, 43.37], [2.04, 10.31, 43.37], [1.04, 13.43, 41.58], [3.18, 14.22, 41.52], [1.0, 11.14, 41.52], [5.38, 10.35, 41.47], [6.43, 14.21, 39.68], [4.27, 11.12, 39.68], [2.12, 10.41, 39.67], [4.22, 13.39, 39.67], [5.38, 10.35, 37.88], [1.0, 11.14, 37.83], [3.17, 14.22, 37.83], [1.03, 13.43, 37.77], [4.27, 11.12, 35.97], [6.46, 14.22, 35.99], [4.31, 13.48, 35.98], [2.03, 10.35, 35.96], [1.05, 13.42, 34.18], [3.21, 14.23, 34.12], [1.0, 11.12, 34.06], [5.37, 10.31, 34.06], [1.72, 8.27, 32.67], [4.26, 11.12, 32.27], [2.09, 10.5, 32.16], [4.24, 13.43, 32.24], [5.27, 10.62, 30.39], [6.35, 8.68, 30.44]], "largest_force_eV_per_A": 0.03}, "notes_on_the_results": {"warnings": ["Cu₂ZnGeS₄'s bare levels, and so the dipole, are those of its partly filled plane, and may be far from a real surface's. So may the line-up, where the crystals hardly bond.", "In r²SCAN's narrower gaps the two crystals' bands overlap, so charge that passes between them may make the offsets too small.", "The joined cell has rearranged, moving an atom of S in Cu₂ZnGeS₄ by 2.2 Å, and another search could end elsewhere."]}, "run_times": ["structure search with the learned potential PET-MAD and D3 (224 atoms): 436 s on 16 vCPUs (AMD EPYC).", "r²SCAN+rVV10 potentials and edges of a bulk crystal in our DFT code, 2 runs (4 to 8 atoms): 4 to 7 s each on 16 vCPUs (AMD EPYC).", "HSE06 band edges of a bulk crystal in our DFT code, 2 runs (4 to 8 atoms): 8 to 18 s each on 16 vCPUs (AMD EPYC).", "r²SCAN+rVV10 relaxation of a slab in our DFT code (224 atoms): 511 s on 60 vCPUs (AMD EPYC).", "r²SCAN+rVV10 single point of a slab in our DFT code (224 atoms): 296 s on 60 vCPUs (AMD EPYC).", "r²SCAN+rVV10 relaxation of a slab in our DFT code, 2 runs (80 to 144 atoms): 285 to 459 s each on 16 vCPUs (AMD EPYC).", "r²SCAN+rVV10 single point of a slab in our DFT code, 2 runs (80 to 144 atoms): 122 to 180 s each on 16 vCPUs (AMD EPYC)."]}